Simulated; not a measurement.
{"property": "nucleation of a metal on a surface: a small cluster, flat against heaped", "metal": "Sn", "atoms": 5, "substrate": "monolayer 1T-HfS₂", "series": ["Sn clusters on monolayer 1T-HfS₂, by the number of atoms", "Clusters of 5 atoms on monolayer 1T-HfS₂, by the metal", "Clusters of 5 Sn atoms, by the substrate"], "slab": "It's one free-standing layer. Its cell has 48 atoms.", "method": "Plane-wave PAW DFT, with a dipole correction, a 2×2 k-mesh and 0.03 eV of Gaussian smearing, from which the energies are extrapolated to none. r²SCAN+rVV10 (cutoff 450 eV) chose the structures. PBEsol (420 eV) and rev-vdW-DF2 (420 eV) relaxed those again wherever they give a value, with no wider search. Each of these has its own lattice constant. In the DFT code each final energy had a search for lower electronic states with collinear spins, which doesn't try every magnetic order. There is no spin–orbit, zero-point or thermal term, and no vibrations were calculated. The free atom is in each method's lowest state, which needn't be the real atom's.", "search": "The learned potentials PET-MAD-S v1.6.0 and PET-OMat-S v1.0.0 (with D3) and a third one relaxed 510 random, grown and altered starts, and any that split or came within 4.3 Å of its periodic image was dropped. r²SCAN+rVV10 at 450 eV on a 1×1 k-mesh shifted off Γ began to relax 22 of their low structures, and went on with 8, of which 4 had the full settings. A potential also chose some of the relaxations' steps, but every structure here ends on DFT's own forces (at most 0.06 eV/Å, or 0.08 in the other relaxed methods).", "definitions": "A cluster is heaped if an atom sits on top of others, or stands over 1.2 Å above one and clearly further from the slab, so an upright one counts. Any other is called flat, and can be tilted, puckered or even three-dimensional. Either may be a saddle. One under which a bond of the slab has parted counts apart, as reacted. Reactions, alloying and defects weren't searched for. But for their difference, the energies are of the lower of flat and heaped, and a positive binding is a gain.", "known_errors": "This method missed our own marks against measurements. In r²SCAN+rVV10, dimers' binding on metals had a median error of 47% (0.09 eV; always guessing the measured median gives 34%), too strong in 6 of 14, with the right sign in 10 of 11 changes over 0.1 eV. Lone atoms' binding, nearly all on metals, had a median error of 26% (0.53 eV; always guessing the measured median gives 15%), too strong in 21 of 26, with the right sign in 48 of 62 changes over 0.1 eV. Whether the flat cluster of six is the lower gave the observed wetting in 50 of 59 pairs, and wrongly said 'wets' in 9 and 'does not wet' in 0, while guessing that metals alone are wetted gets 50. No nitride, silica or passivated face was among these. A search of twice the effort from another seed, on 25 random pairs of this sort, ended over 0.1 eV lower for 8 of 129 structures and as much higher for 1 (by at most 1.2 eV, or 11% of that one's binding against free atoms). It found 6 forms that the first hadn't, and missed 3. With a denser mesh (and a metal one layer thicker) or a wider sheet, the binding per atom of 12 clusters of four against free atoms moved by at most 0.09 eV (2%). Heaped less flat moved by at most 0.11 eV (10% of its mean size), but for one case whose new search missed the lowest heap, by 2.0 eV.", "doubts": ["Some of these results are doubtful; see the notes after them."], "energies_eV": {"heaped less flat, for the whole cluster (positive if flat is lower)": {"r²SCAN+rVV10": -0.14, "PBEsol": 0.24, "rev-vdW-DF2": 0.15}, "binding per atom, against lone adatoms": {"r²SCAN+rVV10": 0.64, "PBEsol": 0.2, "rev-vdW-DF2": 0.35}, "binding of the last atom, against a lone adatom": {"r²SCAN+rVV10": 0.58, "PBEsol": 0.09, "rev-vdW-DF2": 0.18}, "binding per atom, against free atoms": {"r²SCAN+rVV10": 2.63, "PBEsol": 2.88, "rev-vdW-DF2": 2.68}, "binding against two clusters, of 3 and 2 atoms": {"r²SCAN+rVV10": 2.01, "PBEsol": 1.17, "rev-vdW-DF2": 1.49}}, "agreement_on_the_sign": {"heaped less flat, for the whole cluster (positive if flat is lower)": "the methods disagree", "binding per atom, against lone adatoms": "all 3 methods agree"}, "structures_in_r²SCAN+rVV10": {"surface_cell_ang": [[14.53, 0.0], [7.27, 12.59]], "flat": {"shape": "planar", "raised_atoms": 0, "distances_between_neighbours_ang": [2.98, 2.98, 3.05, 3.05, 3.08, 3.25, 3.25], "each_atom's_nearest_in_the_slab_ang": ["S 2.60", "S 2.66", "S 2.52", "S 2.60", "S 2.65"], "heights_over_the_clean_slab's_highest_atom_but_H_ang": [2.48, 2.58, 2.29, 2.48, 2.58], "largest_move_of_a_slab_atom_but_H_ang": 0.28, "bader_charge_e": 1.56, "atoms'_Hirshfeld_moments_muB": [0.1, 0.2, 0.0, 0.1, 0.2], "moment_of_the_cell_muB": 0.1, "work_function_eV": 4.19, "binding_within_the_cluster_lifted_off_and_frozen_eV": 10.82, "binding_of_that_frozen_cluster_to_the_slab_eV": 2.19, "distance_to_its_periodic_image_ang": 8.6, "atoms_from_its_middle_ang": ["Sn -0.66 2.16 0.00", "Sn -0.58 -3.09 0.10", "Sn 1.04 -0.60 -0.19", "Sn -2.20 -0.51 0.00", "Sn 2.39 2.04 0.10"], "nearest_slab_atoms_ang": ["S 0.99 -0.57 -2.71", "S -0.77 2.47 -2.58", "S -2.53 -0.57 -2.58", "S 2.74 2.46 -2.50", "S -0.77 -3.61 -2.50"]}, "heaped": {"shape": "three-dimensional", "raised_atoms": 2, "distances_between_neighbours_ang": [2.82, 2.82, 2.83, 2.83, 2.83, 2.83, 3.55, 3.76], "each_atom's_nearest_in_the_slab_ang": ["S 3.29", "S 4.57", "S 6.30", "S 4.19", "S 2.90"], "heights_over_the_clean_slab's_highest_atom_but_H_ang": [2.9, 4.1, 6.13, 3.77, 2.71], "largest_move_of_a_slab_atom_but_H_ang": 0.1, "bader_charge_e": 0.35, "atoms'_Hirshfeld_moments_muB": [0.0, 0.0, 0.0, 0.0, 0.0], "moment_of_the_cell_muB": 0.0, "highest_filled_and_lowest_empty_level_on_the_mesh_from_the_vacuum_eV": [-5.2, -4.85], "binding_within_the_cluster_lifted_off_and_frozen_eV": 12.36, "binding_of_that_frozen_cluster_to_the_slab_eV": 0.78, "distance_to_its_periodic_image_ang": 11.0, "atoms_from_its_middle_ang": ["Sn 1.67 -0.95 -1.02", "Sn -0.81 -1.57 0.18", "Sn 0.04 0.21 2.21", "Sn 0.79 1.58 -0.15", "Sn -1.69 0.73 -1.21"], "nearest_slab_atoms_ang": ["S -1.04 0.27 -3.99", "S 2.56 0.25 -3.96"]}}, "lone_adatom": {"binding_against_the_free_atom_eV": {"r²SCAN+rVV10": 1.99, "PBEsol": 2.68, "rev-vdW-DF2": 2.33}, "in_r²SCAN+rVV10": {"each_atom's_nearest_in_the_slab_ang": ["S 2.61, S 2.61, S 2.62"], "heights_over_the_clean_slab's_highest_atom_but_H_ang": [1.59], "largest_move_of_a_slab_atom_but_H_ang": 0.32, "bader_charge_e": 1.1, "atoms'_Hirshfeld_moments_muB": [0.0], "moment_of_the_cell_muB": 0.0, "work_function_eV": 4.52}}, "free_atom's_unpaired_electrons": {"r²SCAN+rVV10": 2.0, "PBEsol": 2.0, "rev-vdW-DF2": 2.0, "HSE06+D3(BJ)": 2.0}, "clean_slab_in_r²SCAN+rVV10": {"band_edges_from_the_vacuum_on_a_3x3_mesh_through_Gamma_eV": [-6.71, -5.08]}, "other_runs": "Those of the lone adatom, the clean slab and the other references are in this pair's record of two atoms, and each smaller cluster's in its own.", "notes_on_the_results": {"doubts": ["The program questioned the state or energy of the lone adatom in HSE06+D3(BJ) (excitonic_instability), the flat cluster of 4 in HSE06+D3(BJ) (excitonic_instability), the heaped cluster of 4 in HSE06+D3(BJ) (excitonic_instability), the free atom in PBEsol (fractionally_occupied_shell) and the free atom in rev-vdW-DF2 (fractionally_occupied_shell)."]}, "run_times": ["relaxations with a learned potential, and not DFT, 5 runs (53 atoms): 1 to 21 s each on one shared H100.", "search for a cluster's structures on the learned potential PET-MAD-S v1.6.0 (53 atoms): 287 s on 8 vCPUs (AMD EPYC).", "search for a cluster's structures on the learned potential PET-OMat-S v1.0.0 (53 atoms): 240 s on 8 vCPUs (Intel Xeon).", "r²SCAN+rVV10 points of a first look at a cluster, in the DFT code, 7 runs (53 atoms): 11 to 12 s each on one H100.", "r²SCAN+rVV10 points of a first look at a cluster (first steps chosen on PET-OMat-S v1.0.0, corrected to them), in the DFT code, 8 runs (53 atoms): 17 to 21 s each on one H100.", "r²SCAN+rVV10 points of a first look at a cluster (first steps chosen on PET-MAD-S v1.6.0, corrected to them), in the DFT code, 7 runs (53 atoms): 18 to 24 s each on one H100.", "r²SCAN+rVV10 points that relax a cluster (first steps chosen on PET-MAD-S v1.6.0, corrected to them), in the DFT code, 3 runs (53 atoms): 18 to 20 s each on one H100.", "r²SCAN+rVV10 points that relax a cluster, in the DFT code, 3 runs (53 atoms): 10 to 15 s each on one H100.", "r²SCAN+rVV10 points that relax a cluster (first steps chosen on PET-OMat-S v1.0.0, corrected to them), in the DFT code (53 atoms): 15 s on one H100.", "r²SCAN+rVV10 points that relax a cluster, with the search for lower states (first steps chosen on PET-MAD-S v1.6.0, corrected to them), in the DFT code, 2 runs (53 atoms): 28 to 36 s each on one H100.", "r²SCAN+rVV10 points that relax a cluster, with the search for lower states (first steps chosen on PET-OMat-S v1.0.0, corrected to them), in the DFT code (53 atoms): 49 s on one H100.", "r²SCAN+rVV10 points that relax a cluster, with the search for lower states, in the DFT code (53 atoms): 22 s on one H100.", "PBEsol points that relax a cluster, with the search for lower states (first steps chosen on PET-OMat-S v1.0.0, corrected to them), in the DFT code (53 atoms): 30 s on one H100.", "rev-vdW-DF2 points that relax a cluster, with the search for lower states (first steps chosen on PET-OMat-S v1.0.0, corrected to them), in the DFT code (53 atoms): 32 s on one H100.", "r²SCAN+rVV10 single points of a cluster lifted off its slab, with the search for lower states, in the DFT code, 2 runs (5 atoms): 9 to 10 s each on one H100.", "PBEsol points that relax a cluster, with the search for lower states, in the DFT code (53 atoms): 16 s on one H100.", "rev-vdW-DF2 points that relax a cluster, with the search for lower states, in the DFT code (53 atoms): 19 s on one H100."]}